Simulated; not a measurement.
{"formula": "AcTiO3Cl", "space_group": "C2/m", "property": "orbital make-up of the electronic states", "method": {"name": "r²SCAN, with Löwdin's projections of the states", "program": "our DFT code", "known_error": "In our tests on 61 crystals, our DFT code and VASP agreed within 0.05 eV on a centre and 1 point on a share nine times in ten, but another choice of orbitals often changes a share by 10 to 60% of itself, and typically moves a centre by 0.1 eV, or by 0.3 for an early metal's d and 0.7 for a metal's p."}, "notes": ["Our DFT code projects the states on free atoms' orbitals, made orthogonal by Löwdin's method, and our own script averages over energy, so counts and shares are approximate.", "A shell's centre is the mean energy of the middle 80% of its filled states, over all its element's atoms, and its marks are the means around their 10% and 90% points. Its count includes its share of the bonds, so a formally empty shell has one too.", "What a shell has below the lowest energy that is counted, as in the 2s bands of N, O and F, is left out, so its count can be short.", "Energies are from the valence-band top, and states are counted down to −12 eV. A shell may have gaps between its marks, so its centre is a mean and needn't be a level. Weight in a distant band can pull a mark far out, and the centre too.", "The shares of the highest filled and the lowest empty state are means over any states that are degenerate with them. Those within 0.3 eV can differ, since a flatter band nearby can outweigh that state.", "The rest of the states lies in shells that aren't named, such as most elements' outer s, or in no orbital, as between the atoms. Most metals' empty p shells aren't projected on, so their neighbours' counts and shares take in part of that weight.", "The d shell of Ac is wide enough to take in part of the neighbours' states, so its weight in the filled states can be too high.", "The f shell of Ac is empty in the free atom, so its count is mixed in from other states, and its weight in the filled states depends much on the projection.", "The values leave out spin–orbit coupling.", "The remaining notes are on the crystal's structure and ground state.", "In a wide-gap oxide of Ti, V, Nb, Ta, Mo or W, the gap in r²SCAN is typically 0 to 15% below the measured edge of absorption, by our tests."], "values": {"filled_shells": {"Ac 6d": {"electrons_per_atom": 1.1, "centre_eV": -2.37, "lower_mark_eV": -3.4, "upper_mark_eV": -0.7}, "Ac 5f": {"electrons_per_atom": 0.4, "centre_eV": -1.75, "lower_mark_eV": -3.4, "upper_mark_eV": -0.4}, "Ti 3d": {"electrons_per_atom": 1.9, "centre_eV": -2.55, "lower_mark_eV": -3.5, "upper_mark_eV": -1.1}, "O 2p": {"electrons_per_atom": 4.8, "centre_eV": -1.65, "lower_mark_eV": -3.3, "upper_mark_eV": -0.2}, "Cl 3p": {"electrons_per_atom": 5.4, "centre_eV": -1.98, "lower_mark_eV": -3.0, "upper_mark_eV": -1.1}}, "shares_within_0.3_eV_of_the_valence_band_top_percent": {"O 2p": 89, "Cl 3p": 3, "Ac 6d": 2, "Ac 5f": 2, "Ti 3d": 1, "the rest": 4}, "shares_within_0.3_eV_of_the_conduction_band_bottom_percent": {"Ti 3d": 88, "O 2p": 8, "Ac 6d": 1, "the rest": 2}, "shares_of_the_highest_filled_state_percent": {"O 2p": 87, "Cl 3p": 3, "Ac 5f": 2, "Ac 6d": 2, "Ti 3d": 1, "the rest": 5}, "shares_of_the_lowest_empty_state_percent": {"Ti 3d": 86, "O 2p": 11, "Ac 6d": 2, "the rest": 1}}, "structure": {"cell": {"a": 9.799, "b": 4.095, "c": 10.978, "beta": 105.91}, "sites": [["Ac", "4i", 0.2201, 0, 0.2131], ["Ti", "4i", 0.3746, 0, 0.556], ["O", "4i", 0.1697, 0, 0.4466], ["O", "4i", 0.352, 0, 0.7193], ["O", "4i", 0.4271, 0, 0.3899], ["Cl", "4i", 0.1129, 0, 0.9054]], "relaxed_in": "r²SCAN", "starting_structure": "a guess, made by putting other elements into another crystal's structure, and relaxing or resizing it with learned potentials"}, "ground_state": {"method": "r²SCAN", "program": "our DFT code", "energy_above_hull_meV_per_atom": 37, "magnetic_order": "none"}, "run_times": {"this_property": ["Our DFT code, r²SCAN single point with density of states (12 atoms, 7×7×7 k-mesh, 15×15×15 k-mesh for the density of states): 3.1 min on 16 vCPUs (Intel Xeon)."]}}